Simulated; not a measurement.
{"formula": "Mg3RhIn3", "space_group": "C2/m", "property": "Bader charges", "method": {"name": "r²SCAN, with Bader's analysis of the density", "program": "our DFT code", "known_error": "In our tests on over 100 crystals, our DFT code's and VASP's mean charges of an element differed by 0.01 e in the median, and by about 0.3 e at most, in perchlorates, where our DFT code's match a calculation with all the electrons."}, "notes": ["Sites are numbered by element in the order of the structure's list, and are given only where an element's atoms differ by 0.05 e or more.", "A Bader charge is not an oxidation state: in a salt it's usually smaller, and in an alloy it also counts how the atoms share the space.", "Our own script averages the atoms' charges, and gives any maximum of the density on a bond between two like atoms of a non-metal or metalloid to those atoms.", "Electrons between the atoms, as in an electride, count as an atom's unless the density has a maximum there."], "values": {"mean_charges_e": {"Mg": 1.49, "Rh": -1.91, "In": -0.85}, "charges_of_unlike_sites_e": {"Mg1": 1.54, "Mg2": 1.46, "Mg3": 1.48, "In1": -0.17, "In2": -1.26, "In3": -1.14}, "mean_basin_volumes_Å3": {"Mg": 7.6, "Rh": 29.5, "In": 31.6}}, "structure": {"cell": {"a": 10.934, "b": 3.337, "c": 16.727, "beta": 105.38}, "sites": [["Mg", "4i", -0.0007, 0, 0.373], ["Mg", "4i", 0.1314, 0, 0.9259], ["Mg", "4i", 0.2519, 0, 0.2535], ["Rh", "4i", 0.3008, 0, 0.6352], ["In", "4i", 0.3533, 0, 0.4747], ["In", "4i", 0.3889, 0, 0.9211], ["In", "4i", 0.4948, 0, 0.7763]], "relaxed_in": "r²SCAN", "starting_structure": "a guess, made by putting other elements into a known structure and scaling its cell"}, "ground_state": {"method": "r²SCAN", "program": "our DFT code", "energy_above_hull_meV_per_atom": 47, "magnetic_order": "none"}, "run_times": {"this_property": ["Our DFT code, r²SCAN single point with Bader charges (14 atoms, 375 k-points): 37 s on 16 vCPUs (Intel Xeon)."]}}